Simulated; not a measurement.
{"formula": "Sc5Al3C4", "space_group": "P4/mbm", "property": "orbital make-up of the electronic states", "method": {"name": "r²SCAN, with Löwdin's projections of the states", "program": "our DFT code", "known_error": "In our tests on 61 crystals, our DFT code and VASP agreed within 0.05 eV on a centre and 1 point on a share nine times in ten, but another choice of orbitals often changes a share by 10 to 60% of itself, and typically moves a centre by 0.1 eV, or by 0.3 for an early metal's d and 0.7 for a metal's p."}, "notes": ["Our DFT code projects the states on free atoms' orbitals, made orthogonal by Löwdin's method, and our own script averages over energy, so counts and shares are approximate.", "A shell's centre is the mean energy of the middle 80% of its filled states, over all its element's atoms, and its marks are the means around their 10% and 90% points. Its count includes its share of the bonds, so a formally empty shell has one too.", "Energies are from the Fermi level, and states are counted down to −17 eV. A shell may have gaps between its marks, so its centre is a mean and needn't be a level. Weight in a distant band can pull a mark far out, and the centre too.", "Densities of states are of both spins, and are converged to about 5%, except beside narrow peaks and in dips. Those at the Fermi level are averaged over about 0.1 eV, so beside a steep edge they take in its tail.", "The rest of the states lies in shells that aren't named, such as most elements' outer s, or in no orbital, as between the atoms. Most metals' empty p shells aren't projected on, so their neighbours' counts and shares take in part of that weight.", "The d shell of Sc is wide enough to take in part of the neighbours' states, so its weight in the filled states and at the Fermi level can be too high."], "structure": {"cell": {"a": 10.289, "c": 3.305}, "sites": [["Sc", "2c", 0, 0.5, 0.5], ["Sc", "8i", 0.049, 0.2369, 0], ["Al", "2b", 0, 0, 0.5], ["Al", "4h", 0.2029, 0.7029, 0.5], ["C", "4g", 0.1244, 0.6244, 0], ["C", "4h", 0.3411, 0.8411, 0.5]], "relaxed_in": "r²SCAN", "starting_structure": "a guess, made by putting other elements into another crystal's structure, and relaxing or resizing it with learned potentials"}, "values": {"filled_shells": {"Sc 3d": {"electrons_per_atom": 1.7, "centre_eV": -2.58, "lower_mark_eV": null, "upper_mark_eV": -0.6}, "Al 3p": {"electrons_per_atom": 2.1, "centre_eV": null, "lower_mark_eV": null, "upper_mark_eV": -0.7}, "C 2p": {"electrons_per_atom": 3.6, "centre_eV": -2.85, "lower_mark_eV": -5.0, "upper_mark_eV": -1.5}}, "states_at_the_fermi_level_per_eV_per_atom": 0.28, "mean_states_per_eV_per_atom_in_ranges_from_the_fermi_level": {"−1.5 to 0 eV": 0.31, "−0.3 to 0 eV": 0.27, "0 to 0.3 eV": 0.26, "0 to 1.5 eV": 0.33}, "shares_at_the_fermi_level_percent": {"Sc 3d": 63, "Al 3p": 19, "C 2p": 10, "the rest": 8}, "states_at_the_fermi_level_per_eV_per_atom_of_its_element": {"Sc 3d": 0.42, "Al 3p": 0.21, "C 2p": 0.084}}, "ground_state": {"method": "r²SCAN", "program": "our DFT code", "energy_above_hull_meV_per_atom": 0, "magnetic_order": "none"}, "notes_on_the_results": {"notes": ["Part of Al 3p lies far down, among the s bands, which pull its lower mark down to −10.6 eV, and can pull its centre too, which comes out at −3.56 eV, so neither is given as a value.", "Part of Sc 3d lies far down, among the s bands, which pull its lower mark down to −7.5 eV, so that isn't given as a value.", "Within 1.5 eV of the Fermi level the density of states, per eV and atom and averaged over about 0.1 eV, is highest (0.83) at +1.45 eV. Within 1.5 eV of the Fermi level it is lowest (0.14) at −0.45 eV."]}, "run_times": {"this_property": ["Our DFT code, r²SCAN single point with density of states (24 atoms, 176 k-points, 980-point k-mesh for the density of states): 39 s on 16 vCPUs (AMD EPYC)."]}}